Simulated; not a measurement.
{"formula": "Sc8IrAu2", "space_group": "C2/m", "property": "plasma frequency and Fermi velocity", "method": {"name": "r²SCAN", "program": "The DFT code and BoltzTraP2 26.3.1", "known_error": "In our tests on 28 metals, its plasma frequencies missed the measured ones by 13% in the median and were mostly too high, most of all in the magnets Fe and FeSn, at 1.7 and 2.6 times the measured."}, "notes": ["BoltzTraP2 interpolated the bands from 2093 irreducible k-points. The sums over the Fermi surface are at 300 K, without spin–orbit coupling. The plasma frequency is Drude's, unscreened. All electrons are taken to have one mean free path λ, which isn't calculated. Correlations that make electrons heavier are left out.", "These are the figures of the magnetic order that is given, and can change much with that order.", "The remaining notes are on the crystal's structure and ground state.", "r²SCAN can give a metal moments that are too large, or that the real one lacks, and can choose the wrong order."], "caution": "The crystal's structure or ground state is in some doubt; see the notes after the results.", "values": {"plasma_frequency_eV": 1.33, "rms_fermi_velocity_1e5_m_per_s": 2.03, "resistivity_times_mean_free_path_1e-16_ohm_m2": 60.3, "lowest_plasma_frequency_eV": 1.25, "highest_plasma_frequency_eV": 1.47, "resistivity_times_mean_free_path_along_best_axis_1e-16_ohm_m2": 52.2, "resistivity_times_mean_free_path_along_worst_axis_1e-16_ohm_m2": 72.9, "spin_polarisation_of_current_percent": 68}, "structure": {"cell": {"a": 16.013, "b": 4.795, "c": 6.412, "beta": 109.12}, "sites": [["Sc", "4i", 0.0938, 0, 0.4399], ["Sc", "4i", 0.162, 0, 0.9601], ["Sc", "4i", 0.3035, 0, 0.7067], ["Sc", "4i", 0.4744, 0, 0.2131], ["Ir", "2a", 0, 0, 0], ["Au", "4i", 0.3172, 0, 0.2985]], "relaxed_in": "r²SCAN", "starting_structure": "a guess, made by putting other elements into a known structure and scaling its cell"}, "ground_state": {"method": "r²SCAN", "program": "dft", "energy_above_hull_meV_per_atom": 10, "magnetic_order": "ferromagnetic", "kind_of_order_is_decided_in_this_method": false}, "notes_on_the_results": {"notes": ["The plasma frequency is 1.47 eV at 7° from a, 1.28 along b and 1.25 at 7° from the normal to the ab plane, with a root mean square of 1.33.", "The resistivity times λ is 52.2 × 10⁻¹⁶ Ω m² at 2° from a, 59.2 along b and 72.9 at 2° from the normal to the ab plane, with a harmonic mean of 60.3.", "The mean plasma frequency is 1.22 eV for the majority spin and 0.53 eV for the minority spin, which add in squares. In these sums the two spins have 0.30 and 0.05 states per eV and atom, with root-mean-square velocities of 2.02 and 2.11 × 10⁵ m/s. With one relaxation time, the current's spin polarisation is 68%, in favour of the majority spin.", "The remaining notes are on the crystal's structure and ground state.", "The magnetic order is undecided, since the lowest states are too close to rank with confidence."]}, "run_times": {"this_property": ["r²SCAN single point with band energies, 11 runs (11 atoms, 432 k-points, spin-polarised): from 43 s (bands at 94 k-points) to 71 s (bands at 523 k-points) on 16 vCPUs (AMD EPYC), summing to 11 min.", "BoltzTraP2, band interpolation and Boltzmann transport, 4 runs (11 atoms): from 4 s (12 bands, 94 irreducible k-points) to 23 s (14 bands, 2,093 irreducible k-points) on 4 vCPUs (AMD EPYC), summing to 37 s.", "Together these used 3.0 vCPU-hours."]}}